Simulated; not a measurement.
{"property": "energy of a planar fault in a random alloy", "host": "Ag", "host_structure": "fcc", "alloy": "Ag(1−x)In(x) at x = 0.083", "fault": "midpoint of the slip by 1/6[1 1 -2] on (1 1 1)", "series": ["The midpoint of the slip by 1/6[1 1 -2] on (1 1 1) in fcc Ag(1−x)In(x)", "The midpoint of the slip by 1/6[1 1 -2] on (1 1 1) in fcc Ag with a guest on a twelfth of the sites of Ag"], "definition": "The energy is the excess over the same cell before it slips, for each unit of area. The midpoint lies at or near the top of the slip's barrier. It's the mean over six planes, each slipped in turn, with no atoms changing places, and so with no segregation. The alloy is taken as random, in the host's structure, and needn't be stable so.", "method": "r²SCAN, with plane waves and PAW, in a leaning periodic cell of 72 atoms with no vacuum, and one fault in its 14 Å. The cell is a special quasirandom one of our own making, with as many guests in each plane, annealed so that their pairs, and the changes in those on slipping, are near a random alloy's. Its volume and atoms were relaxed. After each slip the atoms and the cell's height relaxed again, with each atomic plane's centre held sideways. The plane waves faded out smoothly about a cutoff of 420 eV, with Gaussian smearing of 0.2 eV, and energies are taken to zero width. It was relaxed on 3×3×2 k-points, and its energy is on 6×6×4. The DFT code's search for lower electronic states ran on each final structure, on the coarser mesh, and included magnetic ones. PBEsol and RPBE repeated every slip as single points on r²SCAN's structures, at 330 and 330 eV. The structures were scaled by 0.988 for PBEsol and 1.026 for RPBE, which brings the pure host to that functional's own volume. There is no spin–orbit coupling, and no vibration or temperature. r²SCAN took 3 such cells, from different seeds, and the energy is their mean. The other methods took the first alone, and add r²SCAN's change from that to the mean. The details below are the first's.", "known_errors": "The energy of slip hasn't been checked against measurements. Denser k-meshes moved three metallic alloys' energies by about 2 mJ/m² or less, which is up to a third of a small one. Six pure metals in this short cell were within 3 mJ/m² of their own records, which is 16% for Ag. Dilute cells from different seeds can be alike, and then understate the error. ", "fault_energy_mJ_per_m2": {"r2SCAN": 90.2, "PBEsol": 102, "RPBE": 73.0}, "agreement": "The methods agree on the sign. They span 29, or 33% of their mean size.", "by_cell_r2SCAN_mJ_per_m2": [89.9, 89.9, 90.6], "by_slip_mJ_per_m2": {"r2SCAN": [88.5, 76.7, 94.3, 96.5, 91.1, 92.4], "PBEsol": [101, 84.9, 108, 110, 103, 104], "RPBE": [71.8, 60.8, 76.9, 78.3, 73.9, 75.0]}, "standard_deviation_of_single_slips_r2SCAN_mJ_per_m2": 7.0, "at_the_fault_r2SCAN": {"on_the_coarser_mesh_mJ_per_m2": 87.0, "expansion_along_the_normal_ang": 0.07, "bonds_across_a_plane": {"Ag–Ag": {"count": 20.5, "mean_ang": 2.864}, "Ag–In": {"count": 3.8, "mean_ang": 2.891}, "In–In": {"count": 0.2, "mean_ang": 2.959}}}, "before_the_slip_r2SCAN": {"a_ang": 4.133, "a_over_the_host's": 1.0068, "bonds_in_the_cell": {"Ag–Ag": {"count": 362.0, "mean_ang": 2.918}, "Ag–In": {"count": 68.0, "mean_ang": 2.942}, "In–In": {"count": 2.0, "mean_ang": 3.019}}, "mean_bader_charges_e": {"Ag": -0.04, "In": 0.42}, "cell_ang": [[8.767, -5.062, 0.0], [0.0, 10.124, 0.0], [0.0, 0.0, 14.317]], "atoms_ang": ["Ag 1.466 0.887 1.212", "Ag 2.922 3.389 1.199", "Ag 4.390 0.857 1.210", "Ag 5.815 3.390 1.188", "Ag 7.287 0.833 1.178", "In -0.013 8.502 1.122", "Ag 1.479 5.897 1.181", "Ag 2.950 -1.687 1.202", "Ag 4.388 5.912 1.194", "Ag 5.848 -1.683 1.197", "Ag 7.286 -4.180 1.193", "Ag -0.003 3.384 1.189", "Ag 2.926 1.687 3.579", "Ag 4.384 4.219 3.574", "Ag 5.818 1.687 3.579", "Ag 7.281 4.239 3.588", "In -0.002 6.749 3.579", "Ag 1.479 -0.824 3.591", "Ag 2.953 6.749 3.579", "Ag 4.384 -0.844 3.585", "Ag 5.840 -3.375 3.579", "Ag 7.281 -0.865 3.570", "Ag -0.008 1.687 3.579", "Ag 1.479 4.198 3.567", "Ag -0.003 -0.009 5.969", "Ag 1.466 2.488 5.946", "Ag 2.922 -0.014 5.959", "Ag 4.390 2.518 5.949", "Ag 5.815 -0.015 5.971", "Ag 7.287 2.541 5.981", "In -0.013 4.996 6.037", "Ag 1.479 7.601 5.977", "Ag 2.950 5.061 5.956", "Ag 4.388 -2.537 5.965", "Ag 5.848 5.058 5.961", "Ag 7.286 -2.569 5.965", "Ag 1.454 0.818 8.342", "In 2.942 3.367 8.367", "Ag 4.389 0.817 8.344", "Ag 5.860 3.377 8.346", "Ag 7.280 0.840 8.365", "Ag 0.001 8.448 8.339", "Ag 1.480 5.925 8.362", "Ag 2.932 -1.687 8.338", "Ag 4.405 5.921 8.353", "Ag 5.841 -1.702 8.356", "Ag 7.302 -4.233 8.349", "Ag -0.022 3.330 8.393", "Ag 2.922 1.687 10.738", "Ag 4.401 4.231 10.762", "Ag 5.824 1.687 10.738", "Ag 7.290 4.233 10.727", "In -0.005 6.749 10.738", "Ag 1.464 -0.837 10.712", "Ag 2.954 6.749 10.738", "Ag 4.401 -0.856 10.713", "Ag 5.854 -3.375 10.738", "Ag 7.290 -0.859 10.748", "Ag -0.010 1.687 10.738", "Ag 1.464 4.211 10.763", "Ag -0.022 0.045 13.082", "Ag 1.454 2.557 13.133", "In 2.942 0.007 13.108", "Ag 4.389 2.557 13.131", "Ag 5.860 -0.003 13.129", "Ag 7.280 2.535 13.110", "Ag 0.001 5.050 13.136", "Ag 1.480 7.573 13.113", "Ag 2.932 5.061 13.137", "Ag 4.405 -2.547 13.122", "Ag 5.841 5.076 13.119", "Ag 7.302 -2.516 13.126"]}, "run_times": ["r²SCAN relaxation of the perfect crystal, in the DFT code (1 atoms): 11 s on 8 vCPUs (AMD EPYC).", "r²SCAN relaxation and single point of the perfect alloy, in the DFT code, 3 runs (72 atoms): 663 to 1,077 s each on 16 vCPUs (AMD EPYC, Intel Xeon).", "r²SCAN relaxation and single point of the alloy, slipped on one plane, in the DFT code, 18 runs (72 atoms): 552 to 2,793 s each on 16 vCPUs (AMD EPYC, AMD EPYC 9755, Intel Xeon).", "PBEsol search for the perfect crystal's volume, in the DFT code (1 atoms): 5 s on 8 vCPUs (AMD EPYC).", "PBEsol single points on r²SCAN's structures, in the DFT code, 7 runs (72 atoms): 101 to 613 s each on 16 vCPUs (AMD EPYC, AMD EPYC 9R45, Intel Xeon).", "RPBE search for the perfect crystal's volume, in the DFT code (1 atoms): 6 s on 8 vCPUs (AMD EPYC).", "RPBE single points on r²SCAN's structures, in the DFT code, 7 runs (72 atoms): 222 to 708 s each on 16 vCPUs (AMD EPYC, AMD EPYC 9755, Intel Xeon)."]}